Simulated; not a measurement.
{"title": "Diffusion of Nb through C49 TiSi₂, as an interstitial", "series": ["Guests in C49 TiSi₂, between the sites", "Nb in silicides, between the sites"], "method": "Plane-wave PAW DFT in our DFT code, in a neutral periodic cell of the ideal crystal, of fixed size, at 0 K, with no zero-point energy or spin–orbit coupling. The learned potential PET-OMat-S 1.0 proposed starting structures, and gives none of the values. r²SCAN relaxed them with quicker settings: a 2×2×2 k-mesh, a smearing of 0.2 eV, coarser grids, larger cores for a host's late metals, and plane waves that fade out around 390 eV. r²SCAN's energies are single points at those structures, on a 5×5×5 mesh (interpolated from a coarser one) with that cutoff at 390 eV and a search for lower electronic and magnetic states, and are extrapolated from a smearing of 0.1 eV to none. PBEsol, RPBE and optB86b-vdW gave single points on the coarse mesh, with spin only where r²SCAN has moments and with those structures stretched to each one's own lattice, and take r²SCAN's correction for the mesh.", "search": "Since a low form had been set aside, a wider search let a displaced atom go about 6.2 Å from the guest, in place of 4.7. That one isn't kept. In the one that is, the potential found 29 forms and tried 136 paths between them. Over all the searches, r²SCAN made 70 relaxations, screened the saddles that could matter by single points, and made 48 climbing-image elastic bands, from bent starts. No saddle's vibrations were calculated. The search lets the guest push out a host atom that stays near, but adds no other defect to the ideal crystal. This is diffusion through the perfect lattice, while in a real film grain boundaries are often much faster.", "definitions": "The migration barrier is the highest saddle of the lowest path found on which the guest can travel without end, over the defect's lowest form. The highest saddle over the guest's own element is the solution energy plus the barrier. The guest comes from body-centred cubic Nb. A relaxation volume is by how much the defect would swell the crystal at a fixed shape (which the bulk modulus also assumes), and directions are on the conventional cell's three axes.", "known_errors": "Interstitials' barriers in compounds haven't been checked against measurements. In tests, a final mesh 1.6 times as dense moved 9 barriers by 0.01 eV on average (0.4% of their size, and 0.03 eV at most), and 21 vacancies' formation energies by 0.03 eV on average (1.4% of their size, and 0.13 eV at most). Cells of twice the size moved 14 barriers by 0.09 eV on average (3.0% of their size, and 0.39 eV at most), and 12 vacancies' formation energies by 0.07 eV on average (2.3% of their size, and 0.29 eV at most). VASP in our DFT code's place moved 7 barriers by 0.01 eV on average (0.3% of their size, and 0.02 eV at most), and 4 vacancies' formation energies by 0.01 eV on average (0.3% of their size, and 0.02 eV at most). The search can miss a lower path or form. Of 53 routes that a test searched again, twice as hard and with other potentials, 4 ended with a saddle or a resting form over 0.1 eV lower, and 2 with one that much higher, by up to 23% of the barrier. ", "host": {"name": "C49 TiSi₂", "structure": "ZrSi₂ type (C49)", "space_group": "Cmcm (63)", "r²SCAN lattice constants, Å": [3.527, 13.514, 3.565], "r²SCAN bulk modulus, GPa": 139, "supercell": "120 sites, at least 13.2 Å from their images", "formation energy, eV per atom": {"r²SCAN": -0.55, "PBEsol": -0.67, "RPBE": -0.52, "optB86b-vdW": -0.57}, "r²SCAN mean Bader charges, e": {"Ti": 1.25, "Si": -0.62}, "r²SCAN chemical potentials, in eV from the pure elements'": {"Ti-rich (where Si vacancies cost nothing)": {"Ti": -0.25, "Si": -0.71}, "Si-rich": {"Ti": -1.66, "Si": 0.0}}}, "values": {"migration barrier, eV": {"r²SCAN": 1.86, "PBEsol": 1.88, "RPBE": 1.89, "optB86b-vdW": 2.01}, "solution energy, eV": {"r²SCAN": 4.39, "PBEsol": 4.53, "RPBE": 4.03, "optB86b-vdW": 4.2}, "highest saddle over the guest's own element, eV": {"r²SCAN": 6.25, "PBEsol": 6.41, "RPBE": 5.92, "optB86b-vdW": 6.21}, "directions": "That barrier is for travel within the (0 1 0) plane or any equivalent.", "migration barrier in all three dimensions, eV": {"r²SCAN": 3.27, "PBEsol": 3.3, "RPBE": 3.06, "optB86b-vdW": 3.2}, "with the guest never resting on a host atom's site": {"lowest such form over the lowest of all, eV": {"r²SCAN": 0.86, "PBEsol": 0.92, "RPBE": 0.7, "optB86b-vdW": 0.84}, "migration barrier from that form, eV": {"r²SCAN": 2.47, "PBEsol": 2.31, "RPBE": 2.29, "optB86b-vdW": 2.24}}, "agreement": "r²SCAN, PBEsol, RPBE and optB86b-vdW put the migration barrier from 1.86 to 2.01 eV, a spread of 8% of r²SCAN's value."}, "rates": {"about": "Each is log₁₀ of a rate in s⁻¹, as ν exp(−E/kT) with that functional's energy. ν is 2.8 THz, the frequency in a sine-shaped well of the limiting hop's r²SCAN height, length and mass. That leaves out the entropy and the number of equivalent hops, which can add two or more decades, and an error of 0.1 eV is 0.75 decades at 400 °C.", "one interstitial's passages over the highest saddle": {"100 °C": {"r²SCAN": -12.7, "PBEsol": -12.9, "RPBE": -13.1, "optB86b-vdW": -14.7}, "400 °C": {"r²SCAN": -1.5, "PBEsol": -1.6, "RPBE": -1.7, "optB86b-vdW": -2.6}, "800 °C": {"r²SCAN": 3.7, "PBEsol": 3.6, "RPBE": 3.6, "optB86b-vdW": 3.0}}}, "the lowest form, in r²SCAN": {"form": "The guest is on a site of Ti, 0.05 Å from its centre. An atom of Ti (2.8 Å from the guest) lies off the sites, 2.26 Å from an atom of Si.", "guest's nearest atoms' distances, Å": {"Si": [2.57, 2.6, 2.61, 2.7, 2.7, 2.76, 2.78, 2.8, 2.84, 3.01], "Ti": [2.82]}, "guest's Bader charge, e": 0.95, "guest's Bader volume, Å³": 13.9, "guest's moment, μB": 0.0, "relaxation volume, Å³": 33.1, "atoms around the guest (x y z from it, Å)": "Si 1.75 -0.65 -1.76; Si -1.80 -0.69 -1.75; Si 1.76 -0.65 1.82; Si 1.82 2.00 -0.03; Si 0.02 1.99 -1.83; Si -1.79 -1.06 1.81; Si 0.32 2.06 1.83; Si -1.80 2.13 -0.28; Ti -1.78 1.23 1.81; Si 1.74 -2.24 0.03; Si -1.79 -2.42 -0.04; Ti -0.02 -2.84 -1.77; Ti 0.00 -2.89 1.81"}, "the highest saddle, in r²SCAN": {"on a hop in which": "an atom of Si moves 1.87 Å, the guest moves 1.86 Å and an atom of Si moves 1.55 Å", "guest's nearest atoms' distances, Å": {"Si": [2.46, 2.46, 2.75, 2.75, 2.77, 2.77, 2.87, 2.87], "Ti": [2.61, 2.61]}, "guest's moment, μB": 0.0, "relaxation volume, Å³": 28.4, "atoms around the guest (x y z from it, Å)": "Si 2.17 0.66 -0.94; Si -2.18 -0.66 0.94; Ti 1.02 2.20 0.97; Ti -1.01 -2.20 -0.98; Si 0.75 0.05 2.65; Si -0.75 -0.05 -2.65; Si -0.84 2.50 -0.85; Si 0.84 -2.50 0.85; Si -2.62 0.07 -1.15; Si 2.63 -0.07 1.15; Ti -2.65 1.93 0.89; Ti 2.65 -1.93 -0.89; Ti -0.92 -1.98 2.68; Ti 0.93 1.99 -2.68"}, "path": {"about": "Energies here are r²SCAN's with the quicker settings, over form A, which is the lowest with the final ones. These hops can be repeated without end, and each round advances the guest by 3.57 Å along [0 0 1] on average.", "forms": {"A": {"energy, eV": 0.0, "form": "The guest is on a site of Ti, 0.05 Å from its centre. An atom of Ti (2.8 Å from the guest) lies off the sites, 2.26 Å from an atom of Si."}, "B": {"energy, eV": 0.85, "form": "The guest lies off the sites, 1.87 Å from the nearest."}, "C": {"energy, eV": 1.09, "form": "The guest is on a site of Si, 0.45 Å from its centre. An atom of Si (2.3 Å from the guest) lies off the sites, 2.17 Å from an atom of Si."}, "D": {"energy, eV": 1.25, "form": "The guest lies off the sites, 1.09 Å from the nearest. Empty or shared site: Si (1.1 Å from the guest). An atom of Si (2.5 Å from the guest) lies off the sites, 2.25 Å from an atom of Si."}}, "hops": [{"from": "B", "to": "C", "in which": "the guest moves 1.96 Å and an atom of Si moves 1.66 Å", "top, eV": 1.53}, {"from": "C", "to": "D", "in which": "an atom of Si moves 1.87 Å, the guest moves 1.86 Å and an atom of Si moves 1.55 Å", "top, eV": 1.86}, {"from": "D", "to": "C", "in which": "an atom of Si moves 1.87 Å, the guest moves 1.86 Å and an atom of Si moves 1.55 Å", "top, eV": 1.86}, {"from": "C", "to": "B", "in which": "the guest moves 1.96 Å and an atom of Si moves 1.66 Å", "top, eV": 1.53}]}, "run_times": ["r²SCAN relaxation of the perfect supercell, in our DFT code (120 atoms): 64 s on 16 vCPUs (AMD EPYC).", "r²SCAN single points at the full cutoff, on the fine mesh with a search for lower electronic states, and on the coarse mesh, in our DFT code, 8 runs (120 to 121 atoms): 26 to 36 s each on one H100.", "single points in PBEsol, RPBE, optB86b-vdW, in our DFT code, 2 runs (120 to 121 atoms): 12 to 44 s each on one H100.", "relaxations of a reference crystal or molecule in each functional, in our DFT code, 8 runs (1 to 8 atoms): 5 to 69 s each on 8 vCPUs (AMD EPYC).", "a search for forms and paths with the learned potential PET-OMat-S 1.0, which only proposes structures, 2 runs (121 atoms): 1,547 to 3,116 s each on 8 vCPUs (Intel Xeon).", "a stretch of the search for the lowest path, which is many r²SCAN relaxations and elastic bands, in our DFT code, 2 runs (121 atoms): 666 to 930 s each on one H100."]}